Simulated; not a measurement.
{"series": "Diffusion of H along grain boundaries of Co (hcp)", "what_changes": "the boundary", "about": "These values are gathered from the members' own records, and the series may have further members that aren't given here. A pair of members is compared in the methods that have both. The methods disagree on it if two put it in opposite orders, each by more than any stated margin, and it's otherwise too close to tell if one is within that margin. Signs are counted likewise. A percentage is null where the mean size is within the margin. Agreement between methods doesn't show that they're right.", "quantities": [{"quantity": "activation energy in the easiest direction, in eV", "methods_and_checks": ["Each activation energy counts from the lowest state in its own cell, so a boundary that binds the mover can have a higher one than the crystal and still carry more. H, B, C, N and O were made to travel only as interstitials. This sort missed its lab check, of activation energies in metals. Differences between guests in one metal were off by 0.41 eV, or 148% of their measured size. Differences between metals' self-diffusion were off by 0.50 eV, or 54% of their measured size. Most guests' measurements are of the triple product, which includes segregation, and were compared with the route's top over the guest in the perfect crystal. The median of three of our higher-energy boundaries stood for a polycrystal. Each was taken in its easiest direction, though a real polycrystal needs the harder ones too."], "members": [{"member": "(10-11)[1-210] symmetric tilt boundary"}, {"member": "(10-13)[1-210] symmetric tilt boundary"}, {"member": "(10-12)[1-210] symmetric tilt boundary"}, {"member": "(11-22)[1-100] symmetric tilt boundary"}, {"member": "Σ7 (21-30)[0001] symmetric tilt boundary"}, {"member": "Σ13 (31-40)[0001] symmetric tilt boundary"}]}, {"quantity": "segregation energy of the lowest state, in eV (negative where it's bound)", "methods_and_checks": ["Each activation energy counts from the lowest state in its own cell, so a boundary that binds the mover can have a higher one than the crystal and still carry more. H, B, C, N and O were made to travel only as interstitials. This sort missed its lab check, of activation energies in metals. Differences between guests in one metal were off by 0.41 eV, or 148% of their measured size. Differences between metals' self-diffusion were off by 0.50 eV, or 54% of their measured size. Most guests' measurements are of the triple product, which includes segregation, and were compared with the route's top over the guest in the perfect crystal. The median of three of our higher-energy boundaries stood for a polycrystal. Each was taken in its easiest direction, though a real polycrystal needs the harder ones too."], "members": [{"member": "(10-11)[1-210] symmetric tilt boundary"}, {"member": "(10-13)[1-210] symmetric tilt boundary"}, {"member": "(10-12)[1-210] symmetric tilt boundary"}, {"member": "(11-22)[1-100] symmetric tilt boundary"}, {"member": "Σ7 (21-30)[0001] symmetric tilt boundary"}, {"member": "Σ13 (31-40)[0001] symmetric tilt boundary"}]}, {"quantity": "activation energy in the easiest direction less the perfect crystal's, in eV", "methods_and_checks": ["Each activation energy counts from the lowest state in its own cell, so a boundary that binds the mover can have a higher one than the crystal and still carry more. H, B, C, N and O were made to travel only as interstitials. This sort missed its lab check, of activation energies in metals. Differences between guests in one metal were off by 0.41 eV, or 148% of their measured size. Differences between metals' self-diffusion were off by 0.50 eV, or 54% of their measured size. Most guests' measurements are of the triple product, which includes segregation, and were compared with the route's top over the guest in the perfect crystal. The median of three of our higher-energy boundaries stood for a polycrystal. Each was taken in its easiest direction, though a real polycrystal needs the harder ones too."], "members": [{"member": "(10-11)[1-210] symmetric tilt boundary"}, {"member": "(10-13)[1-210] symmetric tilt boundary"}, {"member": "(10-12)[1-210] symmetric tilt boundary"}, {"member": "(11-22)[1-100] symmetric tilt boundary"}, {"member": "Σ7 (21-30)[0001] symmetric tilt boundary"}, {"member": "Σ13 (31-40)[0001] symmetric tilt boundary"}]}, {"quantity": "activation energy of that mover's dilute flux in the easiest direction less the perfect crystal's, in eV (with the segregation energy counted)", "methods_and_checks": ["Each activation energy counts from the lowest state in its own cell, so a boundary that binds the mover can have a higher one than the crystal and still carry more. H, B, C, N and O were made to travel only as interstitials. This sort missed its lab check, of activation energies in metals. Differences between guests in one metal were off by 0.41 eV, or 148% of their measured size. Differences between metals' self-diffusion were off by 0.50 eV, or 54% of their measured size. Most guests' measurements are of the triple product, which includes segregation, and were compared with the route's top over the guest in the perfect crystal. The median of three of our higher-energy boundaries stood for a polycrystal. Each was taken in its easiest direction, though a real polycrystal needs the harder ones too."], "members": [{"member": "(10-11)[1-210] symmetric tilt boundary"}, {"member": "(10-13)[1-210] symmetric tilt boundary"}, {"member": "(10-12)[1-210] symmetric tilt boundary"}, {"member": "(11-22)[1-100] symmetric tilt boundary"}, {"member": "Σ7 (21-30)[0001] symmetric tilt boundary"}, {"member": "Σ13 (31-40)[0001] symmetric tilt boundary"}]}]}